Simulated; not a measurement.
{"formula": "Hf3PTe3", "space_group": "I4_132", "property": "Bader charges", "method": {"name": "r²SCAN, with Bader's analysis of the density", "program": "our DFT code", "known_error": "In our tests on over 100 crystals, our DFT code's and VASP's mean charges of an element differed by 0.01 e in the median, and by about 0.3 e at most, in perchlorates, where our DFT code's match a calculation with all the electrons."}, "notes": ["A Bader charge is not an oxidation state: in a salt it's usually smaller, and in an alloy it also counts how the atoms share the space.", "Our own script averages the atoms' charges, and gives any maximum of the density on a bond between two like atoms of a non-metal or metalloid to those atoms.", "Electrons between the atoms, as in an electride, count as an atom's unless the density has a maximum there.", "The values leave out spin–orbit coupling."], "caution": "The crystal's structure or ground state is in some doubt; see the notes after the results.", "structure": {"cell": {"a": 11.123}, "sites": [["Hf", "24g", 0.125, 0.1051, 0.3551], ["P", "8a", 0.125, 0.125, 0.125], ["Te", "24h", 0.125, 0.381, 0.869]], "relaxed_in": "r²SCAN", "starting_structure": "a guess, made by putting other elements into another crystal's structure, and relaxing or resizing it with learned potentials"}, "values": {"mean_charges_e": {"Hf": 1.69, "P": -2.06, "Te": -1.0}, "mean_basin_volumes_Å3": {"Hf": 14.7, "P": 23.7, "Te": 34.8}}, "ground_state": {"method": "r²SCAN", "program": "our DFT code", "energy_above_hull_meV_per_atom": 0, "magnetic_order": "none"}, "notes_on_the_results": {"notes": ["The remaining notes are on the crystal's structure and ground state.", "The ground state's bands, in r²SCAN, touch or overlap only slightly, and that functional can close a real gap.", "Spin–orbit coupling takes the ground state's density of states at the Fermi level from 0.20 to 0.26 per eV per atom."]}, "run_times": {"this_property": ["Our DFT code, r²SCAN single point with Bader charges (28 atoms, 4×4×4 k-mesh): 2.2 min on 4 vCPUs (Intel Xeon)."]}}